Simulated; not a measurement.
{"formula": "Rb7NaBe2O6", "space_group": "P-1", "property": "Bader charges", "method": {"name": "r²SCAN, with Bader's analysis of the density", "program": "our DFT code", "known_error": "In our tests on over 100 crystals, our DFT code's and VASP's mean charges of an element differed by 0.01 e in the median, and by about 0.3 e at most, in perchlorates, where our DFT code's match a calculation with all the electrons."}, "notes": ["A Bader charge is not an oxidation state: in a salt it's usually smaller, and in an alloy it also counts how the atoms share the space.", "Our own script averages the atoms' charges, and gives any maximum of the density on a bond between two like atoms of a non-metal or metalloid to those atoms.", "The remaining notes are on the crystal's structure and ground state.", "The gap in r²SCAN is typically 20 to 30% too narrow, by our tests."], "structure": {"cell": {"a": 7.004, "b": 9.05, "c": 10.726, "alpha": 105.42, "beta": 93.79, "gamma": 108.45}, "sites": [["Rb", "2i", 0.0345, 0.3938, 0.331], ["Rb", "2i", 0.0271, 0.0172, 0.318], ["Rb", "2i", 0.0744, 0.8383, 0.0119], ["Rb", "2i", 0.3204, 0.5668, 0.1005], ["Rb", "2i", 0.4582, 0.9804, 0.8165], ["Rb", "2i", 0.4393, 0.1589, 0.5827], ["Rb", "2i", 0.451, 0.6193, 0.6378], ["Na", "2i", 0.1823, 0.381, 0.7903], ["Be", "2i", 0.0911, 0.7535, 0.4354], ["Be", "2i", 0.3956, 0.2482, 0.0588], ["O", "2i", 0.162, 0.7426, 0.2971], ["O", "2i", 0.1456, 0.3095, 0.5603], ["O", "2i", 0.2493, 0.8197, 0.5658], ["O", "2i", 0.2483, 0.1887, 0.1545], ["O", "2i", 0.304, 0.2388, 0.9162], ["O", "2i", 0.3647, 0.6805, 0.8908]], "relaxed_in": "r²SCAN", "starting_structure": "a guess, made by putting other elements into another crystal's structure, and relaxing or resizing it with learned potentials"}, "values": {"mean_charges_e": {"Rb": 0.79, "Na": 0.85, "Be": 1.72, "O": -1.64}, "mean_basin_volumes_Å3": {"Rb": 25.2, "Na": 9.3, "Be": 1.7, "O": 19.6}}, "ground_state": {"method": "r²SCAN", "program": "our DFT code", "energy_above_hull_meV_per_atom": 4, "magnetic_order": "none"}, "run_times": {"this_property": ["Our DFT code, r²SCAN single point with Bader charges (32 atoms, 72 k-points): 30 s on 16 vCPUs (Intel Xeon)."]}}